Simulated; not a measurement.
{"series": "Wet etching of SiH(SiH₃)₂–H by H₂O₂, as an oxidant", "what_changes": "the number of explicit waters", "about": "These values are gathered from the members' own records, and the series may have further members that aren't given here. A pair of members is compared in the methods that have both. The methods disagree on it if two put it in opposite orders, each by more than any stated margin, and it's otherwise too close to tell if one is within that margin. Signs are counted likewise. A percentage is null where the mean size is within the margin. Agreement between methods doesn't show that they're right.", "quantities": [{"quantity": "the free-energy barrier at 25 °C, in kJ/mol, as the largest rise from the separate reactants, their complex or an intermediate", "methods_and_checks": ["Each cluster is a free molecule, whose name gives the bond that breaks after a dash, or as atoms 1 and 2 of its SMILES, and one step's rate isn't a film's etch rate. The functionals' values are def2-TZVPD single points by PySCF 2.15.1, in SMD water unless another continuum is named, on B3LYP-D4's structures, which a learned potential proposed, and with B3LYP-D4's vibrations. Any CCSD(T) is Psi4 1.11's DLPNO, with MP2's correction to the basis limit and ωB97M-V's solvation. The separate reactants are the cluster alone, and the etchant with its waters, each at 1 mol/L but for water, which is pure. Every method's barrier is along the path whose top is the lowest found by ωB97M-V, though it may start from a minimum beside that path, and every method's highest free energy is on that same path, which needn't be the lowest by the other methods. These calculations missed their check against measurements. ωB97M-V's barriers are 13 kJ/mol (17%) off on average for molecules in water, and order 49 of 53 clearly different pairs rightly, but its differences are about as far off as the measured ones are large. Against films' etch rates it's 27 kJ/mol (30%) off for Si, Ge and their compounds, and 44 (54%) too low for metals' oxides. It orders only 24 of 35 clear pairs of films rightly, and wrongly makes nitride faster than silica in dilute HF, and Ge slower than Si in H₂O₂.", "In our oxidations by peroxides, ωB97M-V is on average 14 kJ/mol (about 12% of the barrier) above CCSD(T) at 100 highest saddles whose O–O is over 1.7 Å, by up to 49, but on average level with it at 292 shorter ones. So a barrier with a long O–O is probably too high, and its choice between two mechanisms with unlike O–O lengths is unreliable.", "The products' complex is the lowest oxidised form that was found, which may lie further steps beyond the last saddle."], "members": [{"member": "no further water molecules", "note": "Oxidation in one step. Its record lists a doubt.", "ωB97M-V": 168.5, "LC-ωPBE-D3(BJ)": 188.4, "ωB97M-V in C-PCM": 176.6}, {"member": "1 further water molecule", "note": "Oxidation in several steps. Its record lists a doubt.", "ωB97M-V": 154.7, "PBE0-D3(BJ)": 145.7, "LC-ωPBE-D3(BJ)": 174.5, "ωB97M-V in C-PCM": 159.5}, {"member": "2 further water molecules", "note": "Oxidation in several steps. Its record lists a doubt.", "ωB97M-V": 149.5, "PBE0-D3(BJ)": 137.7, "LC-ωPBE-D3(BJ)": 169.8, "CCSD(T)": 153.2, "ωB97M-V in C-PCM": 152.1}, {"member": "3 further water molecules", "note": "Oxidation in several steps. Its record lists a doubt.", "ωB97M-V": 145.8, "PBE0-D3(BJ)": 132.1, "r²SCAN-D4": 103.1, "LC-ωPBE-D3(BJ)": 165.8, "CCSD(T)": 148.7, "ωB97M-V in C-PCM": 148.9}, {"member": "4 further water molecules", "note": "Oxidation in several steps.", "ωB97M-V": 145.0, "PBE0-D3(BJ)": 129.6, "r²SCAN-D4": 100.9, "LC-ωPBE-D3(BJ)": 164.9, "CCSD(T)": 145.4, "ωB97M-V in C-PCM": 146.3}, {"member": "6 further water molecules", "note": "Oxidation in several steps.", "ωB97M-V": 145.4, "PBE0-D3(BJ)": 132.2, "r²SCAN-D4": 99.8, "LC-ωPBE-D3(BJ)": 168.7, "ωB97M-V in C-PCM": 151.1}]}, {"quantity": "the path's highest free energy above the separate reactants at 25 °C, in kJ/mol", "methods_and_checks": ["Each cluster is a free molecule, whose name gives the bond that breaks after a dash, or as atoms 1 and 2 of its SMILES, and one step's rate isn't a film's etch rate. The functionals' values are def2-TZVPD single points by PySCF 2.15.1, in SMD water unless another continuum is named, on B3LYP-D4's structures, which a learned potential proposed, and with B3LYP-D4's vibrations. Any CCSD(T) is Psi4 1.11's DLPNO, with MP2's correction to the basis limit and ωB97M-V's solvation. The separate reactants are the cluster alone, and the etchant with its waters, each at 1 mol/L but for water, which is pure. Every method's barrier is along the path whose top is the lowest found by ωB97M-V, though it may start from a minimum beside that path, and every method's highest free energy is on that same path, which needn't be the lowest by the other methods. These calculations missed their check against measurements. ωB97M-V's barriers are 13 kJ/mol (17%) off on average for molecules in water, and order 49 of 53 clearly different pairs rightly, but its differences are about as far off as the measured ones are large. Against films' etch rates it's 27 kJ/mol (30%) off for Si, Ge and their compounds, and 44 (54%) too low for metals' oxides. It orders only 24 of 35 clear pairs of films rightly, and wrongly makes nitride faster than silica in dilute HF, and Ge slower than Si in H₂O₂.", "In our oxidations by peroxides, ωB97M-V is on average 14 kJ/mol (about 12% of the barrier) above CCSD(T) at 100 highest saddles whose O–O is over 1.7 Å, by up to 49, but on average level with it at 292 shorter ones. So a barrier with a long O–O is probably too high, and its choice between two mechanisms with unlike O–O lengths is unreliable.", "The products' complex is the lowest oxidised form that was found, which may lie further steps beyond the last saddle."], "members": [{"member": "no further water molecules", "ωB97M-V": 168.5, "LC-ωPBE-D3(BJ)": 188.4, "ωB97M-V in C-PCM": 176.6}, {"member": "1 further water molecule", "ωB97M-V": 154.7, "PBE0-D3(BJ)": 145.7, "LC-ωPBE-D3(BJ)": 174.5, "ωB97M-V in C-PCM": 159.5}, {"member": "2 further water molecules", "ωB97M-V": 149.5, "PBE0-D3(BJ)": 137.7, "LC-ωPBE-D3(BJ)": 169.8, "CCSD(T)": 153.2, "ωB97M-V in C-PCM": 152.1}, {"member": "3 further water molecules", "ωB97M-V": 145.8, "PBE0-D3(BJ)": 132.1, "r²SCAN-D4": 103.1, "LC-ωPBE-D3(BJ)": 165.8, "CCSD(T)": 148.7, "ωB97M-V in C-PCM": 148.9}, {"member": "4 further water molecules", "ωB97M-V": 145.0, "PBE0-D3(BJ)": 129.6, "r²SCAN-D4": 100.9, "LC-ωPBE-D3(BJ)": 164.9, "CCSD(T)": 145.4, "ωB97M-V in C-PCM": 146.3}, {"member": "6 further water molecules", "ωB97M-V": 145.4, "PBE0-D3(BJ)": 132.2, "r²SCAN-D4": 99.8, "LC-ωPBE-D3(BJ)": 168.7, "ωB97M-V in C-PCM": 151.1}]}]}